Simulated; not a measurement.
{"formula": "Sc10Ga3As3", "space_group": "P-62m", "property": "magnetic ground state among collinear orders", "method": {"name": "r²SCAN", "program": "dft", "known_error": "On metals with no moment on V to Ni or in an f shell in our tests, it told rightly whether a magnet has a net moment or is an antiferromagnet in 4 of 7, gave moments to 7 of 18 that have no magnetic order, and made weak magnets' moments several times too large. Its competing phases and elements may have used any of our builds. Put on one zero, their energies agreed within 0.13 meV per atom in nine of ten, but about one magnetic run in fifty ended in another state."}, "notes": ["The moments are spins alone, and a site's is that within a sphere whose radius is about 0.4 of its atom's shortest bond.", "A label such as Sc2 counts that element's sites, in the structure's order."], "caution": "Some of these results are doubtful; see the notes after them.", "values": {"magnetic_order": "ferromagnetic", "kind_of_order_is_decided_in_this_method": false, "net_moment_μB_per_formula_unit": 1.08, "magnetisation_T": 0.039, "site_moments_μB": {"Sc2": 0.12, "Sc3": 0.07}, "spin_polarisation_at_fermi_level_percent": -8, "list_of_orders": [{"order": "parallel spins", "energy_meV_per_magnetic_atom": -2.4}, {"order": "no moments", "energy_meV_per_magnetic_atom": 0}]}, "structure": {"cell": {"a": 7.934, "c": 5.906}, "sites": [["Sc", "3f", 0.2398, 0, 0], ["Sc", "3g", 0.7595, 0, 0.5], ["Sc", "4h", "1/3", "2/3", 0.2465], ["Ga", "3f", 0.6062, 0, 0], ["As", "3g", 0.3926, 0, 0.5]], "relaxed_in": "r²SCAN", "starting_structure": "a guess, made by putting other elements into another crystal's structure, and relaxing or resizing it with learned potentials"}, "ground_state": {"method": "r²SCAN", "program": "dft", "energy_above_hull_meV_per_atom": 0}, "notes_on_the_results": {"notes": ["By their coarse meshes of k-points, the list's energies can be several meV off.", "The polarisation is averaged over about 0.1 eV, and is negative since it favours the minority spin.", "The magnetic order is undecided, since the lowest states are too close to rank with confidence. One of them has no moments, and the values are for another. DFT often gives a metal weak moments that the real one lacks, so this one's may not be real.", "No state is clearly lower than this one, of those found from eight collinear starts. The list's distances and energies, per magnetic atom, are from rougher runs with fewer k-points, on the structure relaxed from parallel spins. With the full k-points, and relaxed only where that promised a gain, the best other state lies 1.6 meV per magnetic atom higher. One rougher run, whose opposed spins are slight within the atomic spheres, ended 1.3 meV per magnetic atom above parallel spins, and isn't counted among the other states. The atoms that count as magnetic here are 7/10 of the Sc."]}}